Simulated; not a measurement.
{"series": "Cu at the Σ7 (21-30)[0001] symmetric tilt boundary of hcp metals", "what_changes": "the host", "about": "These values are gathered from the members' own records, and the series may have further members that aren't given here. A pair of members is compared in the methods that have both. The methods disagree on it if two put it in opposite orders, each by more than any stated margin, and it's otherwise too close to tell if one is within that margin. Signs are counted likewise. A percentage is null where the mean size is within the margin. Agreement between methods doesn't show that they're right.", "quantities": [{"quantity": "segregation energy, in eV: the guest's lowest form at the boundary less its lowest in the bulk, so negative where it's bound", "methods_and_checks": [{"for": ["Co"], "about": "In our tests on 14 cases in metals, twice the area moved the lowest segregation energy by 0.04 eV on average (6% of the mean size, and at most 0.20 eV), and the change in the work of separation by 0.05 eV on average (5% of the mean size, and at most 0.39 eV). Harder searches on other potentials found a form over 0.05 eV lower, in the bulk or at the boundary, in none of 40 random cases, and on the faces in 1 of 40. This sort missed its lab check, of segregation energies in metals. Differences between guests' enthalpies in one metal were off by 0.43 eV, or 139% of their measured size. The median of three of our higher-energy boundaries stood for a polycrystal. Ours is the lowest site's energy at 0 K, while a measurement is made hot, and averages over many sites."}, {"for": ["Ru"], "about": "r²SCAN relaxations, from a learned potential's search, with the other methods as single points on those structures, scaled to their own lattices. They're at 0 K, with one guest in a small periodic cell. In our tests on 14 cases in metals, twice the area moved the lowest segregation energy by 0.04 eV on average (6% of the mean size, and at most 0.20 eV), and the change in the work of separation by 0.05 eV on average (5% of the mean size, and at most 0.39 eV). Harder searches on other potentials found a form over 0.05 eV lower, in the bulk or at the boundary, in none of 40 random cases, and on the faces in 1 of 40. This sort missed its lab check, of segregation energies in metals. Differences between guests' enthalpies in one metal were off by 0.43 eV, or 139% of their measured size. The median of three of our higher-energy boundaries stood for a polycrystal. Ours is the lowest site's energy at 0 K, while a measurement is made hot, and averages over many sites."}], "members": [{"member": "Co"}, {"member": "Ru"}]}, {"quantity": "change in the ideal work of separation, in eV for each guest, when the boundary is parted into two free faces, with the guest in its lowest form on or just under either face", "methods_and_checks": [{"for": ["Co"], "about": "In our tests on 14 cases in metals, twice the area moved the lowest segregation energy by 0.04 eV on average (6% of the mean size, and at most 0.20 eV), and the change in the work of separation by 0.05 eV on average (5% of the mean size, and at most 0.39 eV). Harder searches on other potentials found a form over 0.05 eV lower, in the bulk or at the boundary, in none of 40 random cases, and on the faces in 1 of 40. This sort passed its lab check, of the sign of a guest's effect on cohesion in metals. Most of those measurements are loose, and the size of the change is unchecked."}, {"for": ["Ru"], "about": "r²SCAN relaxations, from a learned potential's search, with the other methods as single points on those structures, scaled to their own lattices. They're at 0 K, with one guest in a small periodic cell. In our tests on 14 cases in metals, twice the area moved the lowest segregation energy by 0.04 eV on average (6% of the mean size, and at most 0.20 eV), and the change in the work of separation by 0.05 eV on average (5% of the mean size, and at most 0.39 eV). Harder searches on other potentials found a form over 0.05 eV lower, in the bulk or at the boundary, in none of 40 random cases, and on the faces in 1 of 40. This sort passed its lab check, of the sign of a guest's effect on cohesion in metals. Most of those measurements are loose, and the size of the change is unchecked."}], "members": [{"member": "Co"}, {"member": "Ru", "note": "In r²SCAN, PBEsol and RPBE, on the faces, the cell without the guest is magnetic, which may be an artefact.", "r²SCAN": -0.74, "PBEsol": -0.95, "RPBE": -0.91}]}]}